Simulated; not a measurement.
{"formula": "Sc10Sn3As3", "space_group": "P-62m", "property": "magnetic ground state among collinear orders", "method": {"name": "r²SCAN", "program": "dft", "known_error": "On metals with no moment on V to Ni or in an f shell in our tests, it told rightly whether a magnet has a net moment or is an antiferromagnet in 4 of 7, gave moments to 7 of 18 that have no magnetic order, and made weak magnets' moments several times too large. Its competing phases and elements may have used any of our builds. Put on one zero, their energies agreed within 0.13 meV per atom in nine of ten, but about one magnetic run in fifty ended in another state."}, "notes": ["The moments are spins alone, and a site's is that within a sphere whose radius is about 0.4 of its atom's shortest bond.", "A label such as Sc3 counts that element's sites, in the structure's order.", "The values with spin–orbit coupling rest on a further run, with no atom moved and the spins started along c. All the others leave it out."], "caution": "Some of these results are doubtful; see the notes after them.", "values": {"magnetic_order": "antiferromagnetic", "kind_of_order_is_decided_in_this_method": true, "net_moment_μB_per_formula_unit": 0.0, "site_moments_μB": {"Sc3": [0.17, -0.17]}, "with_spin_orbit": {"sizes_of_spin_moments_μB": {"Sc": {"from": 0.0, "to": 0.19}}}, "without_it_on_the_same_k_points": {"sizes_of_spin_moments_μB": {"Sc": {"from": 0.0, "to": 0.19}}}, "list_of_orders": [{"order": "the ground state's order (spins opposed in all of the Sc3–Sc3 pairs at 4.73 Å)", "energy_meV_per_magnetic_atom": -3.6}, {"order": "spins opposed in 2/3 of the Sc3–Sc3 pairs at 4.73 Å", "energy_meV_per_magnetic_atom": -2.1}, {"order": "spins opposed in 1/3 of the Sc3–Sc3 pairs at 4.73 Å", "energy_meV_per_magnetic_atom": -2.0}, {"order": "parallel spins (0.1 μB on Sc)", "energy_meV_per_magnetic_atom": 0}]}, "structure": {"cell": {"a": 8.185, "c": 5.909}, "sites": [["Sc", "3f", 0.2403, 0, 0], ["Sc", "3g", 0.7564, 0, 0.5], ["Sc", "4h", "1/3", "2/3", 0.2596], ["Sn", "3f", 0.6064, 0, 0], ["As", "3g", 0.3838, 0, 0.5]], "relaxed_in": "r²SCAN", "starting_structure": "a guess, made by putting other elements into a known structure and scaling its cell"}, "ground_state": {"method": "r²SCAN", "program": "dft", "energy_above_hull_meV_per_atom": 48}, "notes_on_the_results": {"notes": ["By their coarse meshes of k-points, the list's energies can be several meV off.", "Spins are parallel out to 3.07 Å, and opposed in all of the Sc3–Sc3 pairs at 4.73 Å and in all at 5.51 Å. The spins form alternating (100) layers, 2.4 to 4.7 Å apart. Only some starts reach its moments, and DFT often gives such a metal moments that the real one lacks, so this one's may not be real.", "This is the lowest state found from 18 collinear starts. The list's distances and energies, per magnetic atom, are from rougher runs with fewer k-points, on the structure relaxed from parallel spins. With the full k-points, and relaxed only where that promised a gain, this state lies 4.0 meV per magnetic atom below parallel spins. Relaxing this order promised next to no gain, so its structure is the one to which the parallel start relaxed. The list leaves out the state without moments, which lies at +0.2. The atoms that count as magnetic here are 2/5 of the Sc."]}}